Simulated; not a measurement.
{"series": "Adsorption of the methylaluminium chlorides on chlorinated monoclinic HfO₂(-111), with 2.3 terminal Cl and 6.9 bridging Cl per nm²", "what_changes": "the number of Cl", "about": "These values are gathered from the members' own records, and the series may have further members that aren't given here. A pair of members is compared in the methods that have both. The methods disagree on it if two put it in opposite orders, each by more than any stated margin, and it's otherwise too close to tell if one is within that margin. Signs are counted likewise. A percentage is null where the mean size is within the margin. Agreement between methods doesn't show that they're right.", "quantities": [{"quantity": "adsorption energy, in eV", "methods_and_checks": ["Plane-wave PAW DFT, with one adsorbate in a periodic slab's cell. A learned potential proposed the poses, r²SCAN+rVV10 relaxed the best, and the other functionals took its lowest structure, which they relaxed again on metals and left as it was elsewhere, so another form may be lower in them. Each value is for the lowest structure found in which the adsorbate stays whole, counted from the clean slab and the free adsorbate, and is negative for binding. A member that reacted in every start, or in effect in its lowest structure, is missing. Reactions weren't searched for and no barrier was calculated, so a member with no remark on a lower product may be only metastable too. Members can also differ in their cell, as each one's coverage shows, and unlike surfaces in their slab's thickness and in how fully they're ended."], "members": [{"member": "AlMe3", "note": "0.8 per nm²; Al bonded to the surface's Cl at 2.59 Å; counted from the monomer, though its vapour can be largely dimers; its class is unchecked against measurements", "r²SCAN+rVV10": -0.6, "rev-vdW-DF2": -0.53, "RPBE-D3": -0.54, "HSE06-D3": -0.74, "ωB97M-V": -0.65}, {"member": "AlMe2Cl", "note": "0.8 per nm²; Al bonded to the surface's Cl at 2.46 Å; counted from the monomer, though its vapour can be largely dimers; its class is unchecked against measurements", "r²SCAN+rVV10": -0.79, "rev-vdW-DF2": -0.69, "RPBE-D3": -0.66, "HSE06-D3": -0.94, "ωB97M-V": -0.83}, {"member": "AlCl3", "note": "0.8 per nm²; Al bonded to the surface's Cl at 2.33 Å; counted from the monomer, though its vapour can be largely dimers; its class is unchecked against measurements", "r²SCAN+rVV10": -1.0, "rev-vdW-DF2": -0.88, "RPBE-D3": -0.85, "HSE06-D3": -1.19, "ωB97M-V": -1.05}], "agreement": {"margin": 0.05, "all methods": {"on_each_member's_sign": {"agree": 3, "disagree": 0}, "on_each_pair's_order": {"agree": 3, "disagree": 0}}, "rev-vdW-DF2 against r²SCAN+rVV10": {"on_each_member's_sign": {"agree": 3, "disagree": 0}, "on_each_pair's_order": {"agree": 3, "disagree": 0}, "mean_difference": 0.0967, "mean_absolute_difference_as_percent_of_the_mean_size": 12.1, "mean_absolute_difference_in_changes_between_members_as_percent_of_their_mean_size": 12.5}, "RPBE-D3 against r²SCAN+rVV10": {"on_each_member's_sign": {"agree": 3, "disagree": 0}, "on_each_pair's_order": {"agree": 3, "disagree": 0}, "mean_difference": 0.113, "mean_absolute_difference_as_percent_of_the_mean_size": 14.2, "mean_absolute_difference_in_changes_between_members_as_percent_of_their_mean_size": 22.5}, "HSE06-D3 against r²SCAN+rVV10": {"on_each_member's_sign": {"agree": 3, "disagree": 0}, "on_each_pair's_order": {"agree": 3, "disagree": 0}, "mean_difference": -0.16, "mean_absolute_difference_as_percent_of_the_mean_size": 20.1, "mean_absolute_difference_in_changes_between_members_as_percent_of_their_mean_size": 12.5}, "ωB97M-V against r²SCAN+rVV10": {"on_each_member's_sign": {"agree": 3, "disagree": 0}, "on_each_pair's_order": {"agree": 3, "disagree": 0}, "mean_difference": -0.0467, "mean_absolute_difference_as_percent_of_the_mean_size": 5.9, "mean_absolute_difference_in_changes_between_members_as_percent_of_their_mean_size": 2.5}}}]}